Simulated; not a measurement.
{"formula": "Pd6Pt2Al", "space_group": "P4_2/mnm", "property": "plasma frequency and Fermi velocity", "method": {"name": "r²SCAN", "program": "The DFT code and BoltzTraP2 26.3.1", "known_error": "In our tests on 28 metals, its plasma frequencies missed the measured ones by 13% in the median and were mostly too high, most of all in the magnets Fe and FeSn, at 1.7 and 2.6 times the measured."}, "notes": ["BoltzTraP2 interpolated the bands from 3456 irreducible k-points. The sums over the Fermi surface are at 300 K, without spin–orbit coupling. The plasma frequency is Drude's, unscreened. All electrons are taken to have one mean free path λ, which isn't calculated. Correlations that make electrons heavier are left out."], "structure": {"cell": {"a": 8.279, "c": 3.883}, "sites": [["Pd", "4f", 0.3329, 0.3329, 0], ["Pd", "8i", 0.0014, 0.6704, 0], ["Pt", "4g", 0.3403, 0.6597, 0], ["Al", "2a", 0, 0, 0]], "relaxed_in": "r²SCAN", "starting_structure": "a guess, made by putting other elements into another crystal's structure, and relaxing or resizing it with learned potentials"}, "values": {"plasma_frequency_eV": 4.83, "rms_fermi_velocity_1e5_m_per_s": 3.41, "resistivity_times_mean_free_path_1e-16_ohm_m2": 8.93, "lowest_plasma_frequency_eV": 4.69, "highest_plasma_frequency_eV": 4.9, "resistivity_times_mean_free_path_along_best_axis_1e-16_ohm_m2": 8.49, "resistivity_times_mean_free_path_along_worst_axis_1e-16_ohm_m2": 9.96}, "ground_state": {"method": "r²SCAN", "program": "dft", "energy_above_hull_meV_per_atom": 6, "magnetic_order": "none"}, "notes_on_the_results": {"notes": ["The plasma frequency is 4.90 eV in the ab plane and 4.69 along c, with a root mean square of 4.83. On their own k-mesh, these sums have 1.13 states per eV and atom at the Fermi level.", "The resistivity times λ is 8.49 × 10⁻¹⁶ Ω m² in the ab plane and 9.96 along c, with a harmonic mean of 8.93."]}, "run_times": {"this_property": ["r²SCAN single point with band energies, 18 runs (18 atoms, 160 k-points): from 14 s (bands at 42 k-points) to 1.7 min (bands at 576 k-points) on 16 vCPUs, summing to 17 min.", "BoltzTraP2, band interpolation and Boltzmann transport, 5 runs (18 atoms): from 7 s (14 bands, 96 irreducible k-points) to 21 s (14 bands, 1,326 irreducible k-points) on 4 vCPUs (AMD EPYC), summing to 55 s.", "BoltzTraP2, band interpolation and Boltzmann transport (18 atoms, 14 bands, 3,456 irreducible k-points): 88 s on 32 vCPUs (AMD EPYC).", "Together these used 5.3 vCPU-hours."]}}